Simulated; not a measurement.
{"subject": "Diffusion of H as an interstitial along the coincidence interface of Al3Sc(111) with Ru(0001)", "series": ["Interstitials diffusing along the coincidence interface of Al3Sc(111) with Ru(0001), in which the moving element changes", "Diffusion of H as an interstitial along interfaces of Al3Sc (L12), in which the liner or cap changes"], "method": "Plane-wave PAW r²SCAN, at a cutoff of 510 eV, with no spin–orbit coupling, zero-point energy, tunnelling or entropy. The periodic cell has 124 sites and one defect, 10.0 Å from its images. Its size is fixed, as are the atoms at its second interface, 14.1 Å away through the Al3Sc and 8.4 Å on the other side. The perfect crystal's cell has 108 sites, and meshes that are about as dense. A learned potential proposed the defect's forms and the hops between them, some of several atoms at once, from 4.5 Å into the Al3Sc, where heights are negative, to 1.0 Å beyond the interface. The guest wasn't tried on the sites of the Ru or inside that, where it may lie lower. An optimiser of ours then relaxed on r²SCAN's forces the forms that might be lowest, and the forms and saddles of the lowest routes, aiming at 0.03 eV/Å, on 4 k-points and with a Gaussian smearing of 0.25 eV. Those runs had no spin. Hops in which atoms pass from site to site in a ring round the cell, or that take an antisite about half its width from the rest of the defect, were left out. Each relaxed hop was traced from end to end, in steps that move no atom by more than about 0.7 Å, so a short one may have no points but its ends and its top. No frequencies were calculated. Each energy is a single point on 27 k-points, with a search for lower electronic states, extrapolated from a smearing of 0.15 eV. There the program solves a few k-points and interpolates to the rest, and the search's trials take a coarser mesh. The other methods are such single points on r²SCAN's deciding structures, on 27 k-points, scaled to their own volume of Al3Sc: PBEsol (480 eV, lengths × 0.9961) and RPBE (480 eV, lengths × 1.0128). Lengths, charges and moments are r²SCAN's. A route is a chain of hops that carries H on without end, at least partly along the named direction, and its migration barrier is its highest point over that defect's lowest form. Each migration barrier counts from the lowest state in its own cell, so where the interface binds the mover it can have a higher one than the crystal and still carry more.", "known_errors": "In random cases without a gap, a second search, twice as hard and on another potential, changed the easiest direction's value by 0.03 eV on average (2% of the mean value), and by over 0.1 eV in 4 of 32, and the other direction's by 0.02 eV on average (1% of the mean value), and by over 0.1 eV in 3 of 32. In tests, mostly of metals' grain boundaries, a new search in a cell of about twice the area changed the easiest direction's value by 0.15 eV on average (8% of the mean value), and by over 0.1 eV in 7 of 12, and the other direction's by 0.13 eV on average (6% of the mean value), and by over 0.1 eV in 3 of 11. One ordered boundary or interface at 0 K isn't a real one, which is more disordered and has many routes.", "lab_check": "This sort missed its lab check, of activation energies along wires' interfaces. Differences between liners or caps were off by 0.39 eV, or 128% of their measured size. Real liners and caps are often amorphous, and ours are crystals.", "clean_interface": {"method": "r²SCAN", "surface_cells_of_wire_and_partner": [3, 13], "angle_between_their_shortest_lattice_vectors_deg": 16.1, "wire_strain_percent": 0, "partner_principal_strains_percent": [2.7, 2.7], "wire_thickness_A": 14.1, "partner_thickness_A": 8.5, "wire_atoms_in_a_full_layer": 12, "wire_atoms_added_at_the_interface": 0, "wires_outer_layers": [{"atoms": 12, "spacing_from_the_partners_first_layer_A": 2.17}], "pairs_across_the_interface": {"Al-Ru": {"shortest_A": 2.42, "within_3.2_A": {"pairs_per_nm2": 31.1, "mean_A": 2.71}}, "Sc-Ru": {"shortest_A": 2.45, "within_3.79_A": {"pairs_per_nm2": 15.0, "mean_A": 3.11}}}, "work_of_separation_J_m2": 3.97, "work_of_parting_one_layer_within_the_wire_J_m2": 2.54, "found_by": "learned potentials' searches over translations and the number of the wire's formula units, with the lowest forms relaxed in r²SCAN. The orientation and termination were chosen, and the interface was kept sharp."}, "in_the_perfect_crystal": [{"defect": "H as an interstitial", "searched": {"PET-MAD": {"starts": 29, "forms": 3, "paths": 35}, "r²SCAN": {"forms": 2, "paths": 2, "further_tops_looked_at": 2}}, "forms": [{"form": "A", "H": {"neighbours_A": {"Al": [1.8, 1.81], "Sc": [2.07, 2.08]}, "next_atom_beyond_those_A": 2.59, "Voronoi_volume_A3": 9.4, "Bader_charge_e": -1.1}, "over_the_lowest_form_eV": {"r²SCAN": 0.0}}, {"form": "B", "H": {"neighbours_A": {"Al": [1.83, 1.84, 1.84], "Sc": [1.92]}, "next_atom_beyond_those_A": 3.21, "Voronoi_volume_A3": 10.1, "Bader_charge_e": -1.16}, "over_the_lowest_form_eV": {"r²SCAN": 0.0}}], "main_hops": [{"hop": 1, "between_forms": ["A", "A"], "atoms_that_move_A": [["H", 0.9]], "H_at_the_top": {"neighbours_A": {"Al": [1.84, 2.13, 2.14, 2.41], "Sc": [2.03, 2.04]}, "next_atom_beyond_those_A": 3.38, "Voronoi_volume_A3": 9.1, "Bader_charge_e": -1.15}, "top_over_its_two_ends_eV": {"r²SCAN": [0.03, 0.03]}, "top_over_the_lowest_form_eV": {"r²SCAN": 0.03}}, {"hop": 2, "between_forms": ["B", "A"], "atoms_that_move_A": [["H", 1.32]], "H_at_the_top": {"neighbours_A": {"Al": [1.73, 1.73], "Sc": [1.94]}, "next_atom_beyond_those_A": 2.43, "Voronoi_volume_A3": 10.1, "Bader_charge_e": -1.05}, "top_over_its_two_ends_eV": {"r²SCAN": [0.15, 0.16]}, "top_over_the_lowest_form_eV": {"r²SCAN": 0.16}}], "lowest_route_in_any_direction": {"hops_in_a_repeat": 5, "repeat_A": 4.09, "highest_hop": 2, "migration_barrier_eV": {"r²SCAN": 0.16, "PBEsol": 0.2, "RPBE": 0.14}}}], "at_the_interface": [{"defect": "H as an interstitial", "searched": {"PET-MAD": {"starts": 117, "forms": 46, "paths": 536}, "r²SCAN": {"forms": 9, "paths": 6, "further_tops_looked_at": 15}}, "forms": [{"form": "A", "H": {"height_A": 0.3, "neighbours_A": {"Ru": [1.8, 1.83, 1.89], "Al": [2.13], "Sc": [2.2]}, "next_atom_beyond_those_A": 2.53, "Voronoi_volume_A3": 8.7, "Bader_charge_e": -0.38}, "over_the_lowest_form_eV": {"r²SCAN": 0.0}}, {"form": "B", "H": {"height_A": 0.27, "neighbours_A": {"Ru": [1.78, 1.85, 1.92], "Al": [2.16], "Sc": [2.19]}, "next_atom_beyond_those_A": 2.55, "Voronoi_volume_A3": 8.7, "Bader_charge_e": -0.35}, "over_the_lowest_form_eV": {"r²SCAN": 0.0}}, {"form": "C", "H": {"height_A": 0.34, "neighbours_A": {"Ru": [1.82, 1.83, 1.86], "Al": [2.11], "Sc": [2.17]}, "next_atom_beyond_those_A": 2.74, "Voronoi_volume_A3": 8.9, "Bader_charge_e": -0.4}, "over_the_lowest_form_eV": {"r²SCAN": 0.05}}, {"form": "D", "H": {"height_A": 0.65, "neighbours_A": {"Ru": [1.75, 1.75, 1.75], "Sc": [1.95]}, "next_atom_beyond_those_A": 2.53, "Voronoi_volume_A3": 8.7, "Bader_charge_e": -0.35}, "over_the_lowest_form_eV": {"r²SCAN": 0.08}}, {"form": "E", "H": {"height_A": 0.58, "neighbours_A": {"Ru": [1.74, 1.74, 1.74], "Sc": [1.94]}, "next_atom_beyond_those_A": 3.03, "Voronoi_volume_A3": 8.9, "Bader_charge_e": -0.37}, "over_the_lowest_form_eV": {"r²SCAN": 0.08}}, {"form": "F", "H": {"height_A": 1.39, "neighbours_A": {"Ru": [1.77, 1.8, 1.8, 1.81]}, "next_atom_beyond_those_A": 2.57, "Voronoi_volume_A3": 8.7, "Bader_charge_e": -0.3}, "over_the_lowest_form_eV": {"r²SCAN": 0.17}}, {"form": "G", "H": {"height_A": 0.51, "neighbours_A": {"Ru": [1.78, 1.79, 1.79], "Al": [1.96]}, "next_atom_beyond_those_A": 2.6, "Voronoi_volume_A3": 8.9, "Bader_charge_e": -0.38}, "over_the_lowest_form_eV": {"r²SCAN": 0.2}}, {"form": "H", "H": {"height_A": 0.54, "neighbours_A": {"Ru": [1.76, 1.78, 1.8], "Al": [1.96]}, "next_atom_beyond_those_A": 2.63, "Voronoi_volume_A3": 8.6}, "over_the_lowest_form_eV": {"r²SCAN": 0.28}}], "main_hops": [{"hop": 1, "between_forms": ["H", "A"], "atoms_that_move_A": [["H", 1.48]], "H_at_the_top": {"height_A": 0.26, "neighbours_A": {"Ru": [1.73, 1.76], "Al": [1.95]}, "next_atom_beyond_those_A": 2.19, "Voronoi_volume_A3": 8.9}, "top_over_its_two_ends_eV": {"r²SCAN": [0.06, 0.33]}, "top_over_the_lowest_form_eV": {"r²SCAN": 0.33}}, {"hop": 2, "between_forms": ["A", "D"], "atoms_that_move_A": [["H", 1.63]], "H_at_the_top": {"height_A": 0.37, "neighbours_A": {"Ru": [1.65, 1.66], "Sc": [1.87]}, "next_atom_beyond_those_A": 2.4, "Voronoi_volume_A3": 8.9, "Bader_charge_e": -0.34}, "top_over_its_two_ends_eV": {"r²SCAN": [0.37, 0.3]}, "top_over_the_lowest_form_eV": {"r²SCAN": 0.37}}, {"hop": 3, "between_forms": ["B", "E"], "atoms_that_move_A": [["H", 1.63]], "H_at_the_top": {"height_A": 0.32, "neighbours_A": {"Ru": [1.66, 1.66], "Sc": [1.86]}, "next_atom_beyond_those_A": 2.33, "Voronoi_volume_A3": 9.0, "Bader_charge_e": -0.35}, "top_over_its_two_ends_eV": {"r²SCAN": [0.37, 0.29]}, "top_over_the_lowest_form_eV": {"r²SCAN": 0.38}}, {"hop": 4, "between_forms": ["F", "G"], "atoms_that_move_A": [["H", 1.84]], "H_at_the_top": {"height_A": 1.6, "neighbours_A": {"Ru": [1.7, 1.71, 1.75]}, "next_atom_beyond_those_A": 2.35, "Voronoi_volume_A3": 8.5, "Bader_charge_e": -0.25}, "top_over_its_two_ends_eV": {"r²SCAN": [0.22, 0.19]}, "top_over_the_lowest_form_eV": {"r²SCAN": 0.39}}], "lowest_route_along_[10-1]": {"hops_in_a_repeat": 12, "repeat_A": {"[10-1]": 8.67, "[-12-1]": 5.01}, "highest_hop": 4, "migration_barrier_eV": {"r²SCAN": 0.39, "PBEsol": 0.43, "RPBE": 0.36}}, "lowest_route_along_[-12-1]": {"hops_in_a_repeat": 12, "repeat_A": {"[10-1]": 8.67, "[-12-1]": 5.01}, "highest_hop": 4, "migration_barrier_eV": {"r²SCAN": 0.39, "PBEsol": 0.43, "RPBE": 0.36}}}], "result": {"in the perfect crystal": {"migration_barrier_eV": {"r²SCAN": 0.16, "PBEsol": 0.2, "RPBE": 0.14}}, "along [10-1]": {"migration_barrier_eV": {"r²SCAN": 0.39, "PBEsol": 0.43, "RPBE": 0.36}}, "along [-12-1]": {"migration_barrier_eV": {"r²SCAN": 0.39, "PBEsol": 0.43, "RPBE": 0.36}}, "segregation_energy_eV_negative_if_bound": {"r²SCAN": -0.64, "PBEsol": -0.65, "RPBE": -0.61}, "easiest_top_over_the_lowest_state_in_the_perfect_crystal_eV": {"r²SCAN": -0.25, "PBEsol": -0.22, "RPBE": -0.25}, "easiest_direction_less_the_perfect_crystal_eV": {"r²SCAN": 0.24, "PBEsol": 0.23, "RPBE": 0.21}, "agreement": "The methods agree on the sign. In r²SCAN, PBEsol and RPBE the migration barrier is higher along the interface. They span 0.03 eV, or 12% of the largest.", "with_the_segregation_energy_counted": {"about": "That difference plus the segregation energy is the change in the activation energy of the flux that this defect carries, while it's dilute and in equilibrium with the perfect crystal. A strongly bound one soon fills its sites, and then gains less. Another defect may carry more.", "easiest_direction_less_the_perfect_crystal_eV": {"r²SCAN": -0.41, "PBEsol": -0.42, "RPBE": -0.4}, "agreement": "The methods agree on the sign. In r²SCAN, PBEsol and RPBE that flux has a lower activation energy along the interface. They span 0.02 eV, or 5% of the largest."}, "log10_rates": {"about": "The common logarithm of (kT/h) exp(−E/kT), per second, with that migration barrier as E. The prefactor is assumed, and entropies and correlation are left out, so it may be off by a few powers of ten. It's for a defect that is already there.", "at_100_C": {"easiest direction": {"r²SCAN": 7.6, "PBEsol": 7.1, "RPBE": 8.0, "spread": 0.9}, "perfect crystal": {"r²SCAN": 10.7, "PBEsol": 10.2, "RPBE": 11.0, "spread": 0.8}}, "at_400_C": {"easiest direction": {"r²SCAN": 10.2, "PBEsol": 9.9, "RPBE": 10.5, "spread": 0.6}, "perfect crystal": {"r²SCAN": 11.9, "PBEsol": 11.6, "RPBE": 12.1, "spread": 0.5}}}}, "structures": {"of": "H as an interstitial, at the interface, relaxed in r²SCAN", "cell_A": [[8.6688, 5.0049, 0.0], [-8.6688, 5.0049, 0.0], [0.0, 0.0, 22.5399]], "interface_at_z_A": 11.27, "symbols": "Sc Al Al Al Sc Al Al Al Sc Al Al Al Ru Ru Ru Ru Ru Ru Ru Ru Ru Ru Ru Ru Ru Sc Al Al Al Sc Al Al Al Sc Al Al Al Sc Al Al Al Sc Al Al Al Sc Al Al Al Sc Al Al Al Sc Al Al Al Sc Al Al Al Sc Al Al Al Sc Al Al Al Sc Al Al Al Sc Al Al Al Sc Al Al Al Sc Al Al Al Ru Ru Ru Ru Ru Ru Ru Ru Ru Ru Ru Ru Ru Ru Ru Ru Ru Ru Ru Ru Ru Ru Ru Ru Ru Ru Ru Ru Ru Ru Ru Ru Ru Ru Ru Ru Ru Ru Ru H", "lowest_form_A": [[7.65, 5.26, 20.9], [0.63, 2.82, 20.7], [1.9, 0.29, 20.7], [6.41, -2.28, 20.7], [4.94, 0.14, 20.9], [6.25, 2.61, 20.84], [7.94, 0.26, 20.84], [3.46, 2.65, 20.7], [2.06, 5.36, 20.9], [3.43, 7.84, 20.7], [4.82, 5.2, 20.7], [0.46, 7.9, 20.84], [0.11, 9.89, 18.63], [6.02, 5.8, 18.59], [6.72, 3.17, 18.53], [3.34, 6.51, 18.59], [3.98, 3.91, 18.59], [4.71, 1.31, 18.63], [0.72, 7.21, 18.53], [1.17, 4.57, 18.63], [2.0, 1.92, 18.66], [2.73, -0.8, 18.59], [7.22, 0.38, 18.53], [7.95, -2.36, 18.59], [5.3, -1.54, 18.59], [2.01, 8.62, 0.66], [3.44, 1.09, 0.64], [4.9, -1.44, 0.67], [0.56, 1.1, 0.64], [7.79, -1.43, 0.66], [0.55, 6.12, 0.67], [2.0, 3.58, 0.64], [6.36, 1.08, 0.67], [4.87, 3.59, 0.66], [6.31, 6.1, 0.67], [7.76, 3.58, 0.68], [3.46, 6.11, 0.66], [4.89, 6.93, 3.02], [6.34, -0.58, 3.03], [7.78, -3.08, 3.02], [3.44, -0.58, 3.02], [2.0, 1.92, 3.0], [3.45, 4.42, 3.02], [4.89, 1.92, 3.02], [0.56, 4.42, 3.02], [7.78, 1.92, 3.02], [0.56, 9.43, 3.02], [2.0, 6.94, 3.03], [6.32, 4.42, 3.03], [7.78, 5.27, 5.4], [0.55, 2.77, 5.38], [2.0, 0.26, 5.38], [6.34, -2.24, 5.39], [4.89, 0.26, 5.4], [6.33, 2.77, 5.38], [7.78, 0.25, 5.38], [3.45, 2.76, 5.38], [2.01, 5.26, 5.4], [3.45, 7.76, 5.39], [4.9, 5.26, 5.39], [0.57, 7.76, 5.38], [1.98, 8.56, 7.74], [3.45, 1.06, 7.76], [4.86, -1.42, 7.76], [0.54, 1.11, 7.75], [7.76, -1.37, 7.76], [0.58, 6.07, 7.74], [2.03, 3.61, 7.75], [6.31, 1.09, 7.74], [4.94, 3.6, 7.75], [6.36, 6.13, 7.76], [7.79, 3.62, 7.74], [3.47, 6.07, 7.76], [4.92, 6.92, 10.11], [6.1, -0.41, 10.2], [7.82, -2.8, 10.23], [3.18, -0.8, 10.2], [2.01, 1.92, 10.04], [3.65, 4.29, 10.21], [4.94, 2.01, 10.22], [0.58, 4.42, 10.23], [7.8, 1.92, 10.03], [0.55, 9.45, 10.22], [1.99, 6.66, 10.19], [6.57, 4.54, 10.18], [7.5, -3.96, 12.34], [4.88, 6.92, 12.56], [5.48, 4.25, 12.37], [2.28, 7.73, 12.38], [2.82, 5.1, 12.34], [3.55, 2.41, 12.32], [8.18, 3.46, 12.31], [0.24, 5.81, 12.32], [0.84, 3.04, 12.33], [1.56, 0.36, 12.33], [6.26, 1.5, 12.31], [6.9, -1.24, 12.37], [4.35, -0.43, 12.32], [0.02, -0.02, 14.44], [6.01, 5.74, 14.49], [6.65, 3.07, 14.41], [3.3, 6.54, 14.49], [3.95, 3.87, 14.46], [4.66, 1.18, 14.43], [0.67, 7.32, 14.41], [1.3, 4.59, 14.43], [1.99, 1.93, 14.45], [2.7, -0.75, 14.45], [7.34, 0.36, 14.41], [8.01, -2.37, 14.44], [5.35, -1.52, 14.5], [7.6, -3.89, 16.52], [4.89, 6.92, 16.52], [5.54, 4.23, 16.52], [2.22, 7.71, 16.52], [2.82, 4.98, 16.52], [3.54, 2.33, 16.52], [8.24, 3.45, 16.47], [0.2, 5.75, 16.47], [0.87, 3.05, 16.52], [1.58, 0.39, 16.52], [6.21, 1.56, 16.47], [6.9, -1.17, 16.52], [4.23, -0.33, 16.53], [3.15, 0.83, 11.57]], "top_of_the_easiest_route_A": [[7.65, 5.26, 20.9], [0.63, 2.82, 20.7], [1.9, 0.29, 20.7], [6.41, -2.28, 20.7], [4.94, 0.14, 20.9], [6.25, 2.61, 20.84], [7.94, 0.26, 20.84], [3.46, 2.65, 20.7], [2.06, 5.36, 20.9], [3.43, 7.84, 20.7], [4.82, 5.2, 20.7], [0.46, 7.9, 20.84], [0.11, 9.89, 18.63], [6.02, 5.8, 18.59], [6.72, 3.17, 18.53], [3.34, 6.51, 18.59], [3.98, 3.91, 18.59], [4.71, 1.31, 18.63], [0.72, 7.21, 18.53], [1.17, 4.57, 18.63], [2.0, 1.92, 18.66], [2.73, -0.8, 18.59], [7.22, 0.38, 18.53], [7.95, -2.36, 18.59], [5.3, -1.54, 18.59], [2.01, 8.61, 0.65], [3.44, 1.08, 0.64], [4.9, -1.44, 0.66], [0.56, 1.09, 0.63], [7.79, -1.44, 0.65], [0.55, 6.11, 0.67], [2.0, 3.58, 0.63], [6.36, 1.07, 0.67], [4.87, 3.58, 0.65], [6.31, 6.09, 0.67], [7.76, 3.57, 0.67], [3.46, 6.11, 0.66], [4.89, 6.92, 3.02], [6.34, -0.59, 3.03], [7.78, -3.08, 3.02], [3.44, -0.59, 3.02], [2.0, 1.92, 3.0], [3.45, 4.42, 3.02], [4.89, 1.92, 3.02], [0.56, 4.42, 3.02], [7.78, 1.92, 3.02], [0.56, 9.43, 3.02], [2.0, 6.93, 3.03], [6.32, 4.41, 3.03], [7.78, 5.26, 5.39], [0.56, 2.76, 5.38], [2.0, 0.24, 5.38], [6.33, -2.25, 5.39], [4.89, 0.24, 5.39], [6.33, 2.76, 5.37], [7.78, 0.24, 5.37], [3.45, 2.75, 5.38], [2.01, 5.25, 5.38], [3.45, 7.75, 5.38], [4.9, 5.25, 5.39], [0.57, 7.76, 5.37], [1.98, 8.55, 7.74], [3.45, 1.05, 7.74], [4.86, -1.43, 7.76], [0.54, 1.09, 7.74], [7.76, -1.39, 7.75], [0.58, 6.06, 7.72], [2.03, 3.6, 7.74], [6.31, 1.07, 7.72], [4.94, 3.58, 7.75], [6.36, 6.12, 7.76], [7.79, 3.61, 7.72], [3.47, 6.06, 7.76], [4.9, 6.92, 10.11], [6.13, -0.44, 10.19], [7.82, -2.81, 10.23], [3.22, -0.69, 10.2], [2.01, 1.94, 10.02], [3.69, 4.26, 10.23], [4.89, 1.91, 10.23], [0.57, 4.42, 10.23], [7.78, 1.9, 9.98], [0.57, 9.44, 10.24], [1.98, 6.67, 10.18], [6.56, 4.51, 10.18], [7.46, -3.94, 12.33], [4.89, 6.91, 12.56], [5.48, 4.26, 12.38], [2.31, 7.74, 12.36], [2.82, 5.09, 12.34], [3.55, 2.38, 12.33], [8.07, 3.36, 12.22], [0.23, 5.8, 12.3], [0.86, 3.03, 12.33], [1.77, 0.42, 12.23], [6.25, 1.47, 12.32], [6.92, -1.25, 12.38], [4.35, -0.4, 12.34], [0.02, -0.0, 14.49], [6.01, 5.74, 14.5], [6.64, 3.06, 14.42], [3.3, 6.54, 14.49], [3.94, 3.86, 14.45], [4.65, 1.19, 14.43], [0.66, 7.32, 14.41], [1.3, 4.59, 14.42], [2.01, 1.92, 14.45], [2.71, -0.74, 14.44], [7.34, 0.36, 14.41], [8.02, -2.38, 14.44], [5.36, -1.52, 14.49], [7.59, -3.89, 16.54], [4.88, 6.92, 16.52], [5.53, 4.23, 16.52], [2.22, 7.71, 16.52], [2.82, 4.98, 16.52], [3.54, 2.33, 16.53], [8.24, 3.44, 16.48], [0.19, 5.76, 16.47], [0.87, 3.05, 16.52], [1.59, 0.39, 16.53], [6.21, 1.56, 16.47], [6.9, -1.17, 16.51], [4.23, -0.33, 16.52], [0.48, -0.49, 12.87]]}, "run_times": ["search for forms and paths on the learned potential PET-MAD (125 atoms): 4,173 s on 16 vCPUs (Intel Xeon).", "r²SCAN relaxations of forms, paths and saddles in the DFT code, 8 runs (125 atoms): 15 to 106 s each on one H100.", "force constants on the learned potential PET-MAD, from which DFT's optimiser starts, 5 runs (125 atoms): 36 to 177 s each on 8 vCPUs (AMD EPYC, Intel Xeon).", "search for forms and paths on the learned potential PET-MAD, 8 runs (109 to 125 atoms): 3 to 908 s each on 8 vCPUs (AMD EPYC, Intel Xeon).", "r²SCAN single point, with a search for lower electronic states, in the DFT code, 13 runs (124 to 125 atoms): 36 to 54 s each on one H100.", "PBEsol stresses of the perfect crystal, for its lattice, in the DFT code (4 atoms): 5 s on 16 vCPUs (AMD EPYC).", "PBEsol single point, with a search for lower electronic states, in the DFT code, 5 runs (124 to 125 atoms): 20 to 24 s each on one H100.", "RPBE stresses of the perfect crystal, for its lattice, in the DFT code (4 atoms): 5 s on 16 vCPUs (AMD EPYC).", "RPBE single point, with a search for lower electronic states, in the DFT code, 5 runs (124 to 125 atoms): 20 to 26 s each on one H100.", "r²SCAN relaxations of forms, paths and saddles in the DFT code, 4 runs (109 atoms): 216 to 497 s each on 8 vCPUs (AMD EPYC, Intel Xeon).", "r²SCAN single point, with a search for lower electronic states, in the DFT code, 5 runs (108 to 109 atoms): 245 to 808 s each on 8 vCPUs (AMD EPYC, Intel Xeon).", "PBEsol single point, with a search for lower electronic states, in the DFT code, 4 runs (108 to 109 atoms): 77 to 115 s each on 8 vCPUs (AMD EPYC).", "RPBE single point, with a search for lower electronic states, in the DFT code, 4 runs (108 to 109 atoms): 118 to 518 s each on 8 vCPUs (AMD EPYC, Intel Xeon)."]}